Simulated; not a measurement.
{"formula": "Sr8In3", "space_group": "P-1", "property": "orbital make-up of the electronic states", "method": {"name": "r²SCAN, with Löwdin's projections of the states", "program": "our DFT code", "known_error": "In our tests on 61 crystals, our DFT code and VASP agreed within 0.05 eV on a centre and 1 point on a share nine times in ten, but another choice of orbitals often changes a share by 10 to 60% of itself, and typically moves a centre by 0.1 eV, or by 0.3 for an early metal's d and 0.7 for a metal's p."}, "notes": ["Our DFT code projects the states on free atoms' orbitals, made orthogonal by Löwdin's method, and our own script averages over energy, so counts and shares are approximate.", "A shell's centre is the mean energy of the middle 80% of its filled states, over all its element's atoms, and its marks are the means around their 10% and 90% points. Its count includes its share of the bonds, so a formally empty shell has one too.", "Energies are from the Fermi level, and states are counted down to −17 eV. A shell may have gaps between its marks, so its centre is a mean and needn't be a level. Weight in a distant band can pull a mark far out, and the centre too.", "Densities of states are of both spins, and are converged to about 5%, except beside narrow peaks and in dips. Those at the Fermi level are averaged over about 0.1 eV, so beside a steep edge they take in its tail.", "The rest of the states lies in shells that aren't named, such as most elements' outer s, or in no orbital, as between the atoms. Most metals' empty p shells aren't projected on, so their neighbours' counts and shares take in part of that weight.", "The empty d shell of Sr is projected on for the shares, and not for the counts.", "The d shell of Sr is wide enough to take in part of the neighbours' states, so its weight at the Fermi level can be too high.", "These states are calculated without spin–orbit coupling, which would split In 5p."], "caution": "The crystal's structure or ground state is in some doubt; see the notes after the results.", "values": {"filled_shells": {"In 5s": {"electrons_per_atom": 1.6, "centre_eV": -5.1, "lower_mark_eV": -5.5, "upper_mark_eV": -3.4}, "In 5p": {"electrons_per_atom": 3.8, "centre_eV": -0.97, "lower_mark_eV": -2.1, "upper_mark_eV": -0.4}}, "states_at_the_fermi_level_per_eV_per_atom": 0.21, "mean_states_per_eV_per_atom_in_ranges_from_the_fermi_level": {"−1.5 to 0 eV": 0.78, "−0.3 to 0 eV": 0.31, "0 to 0.3 eV": 0.32, "0 to 1.5 eV": 0.92}, "shares_at_the_fermi_level_percent": {"Sr 4d": 66, "In 5p": 19, "In 5s": 1, "the rest": 14}, "states_at_the_fermi_level_per_eV_per_atom_of_its_element": {"Sr 4d": 0.19, "In 5s": 0.004, "In 5p": 0.14}}, "structure": {"cell": {"a": 10.285, "b": 10.329, "c": 10.41, "alpha": 98.99, "beta": 101.01, "gamma": 119.85}, "sites": [["Sr", "2i", 0.0324, 0.7002, 0.1478], ["Sr", "2i", 0.0477, 0.7139, 0.7964], ["Sr", "2i", 0.1713, 0.1208, 0.3888], ["Sr", "2i", 0.2015, 0.4929, 0.6102], ["Sr", "2i", 0.275, 0.1512, 0.8003], ["Sr", "2i", 0.3775, 0.4012, 0.1499], ["Sr", "2i", 0.4178, 0.7665, 0.3955], ["Sr", "2i", 0.4654, 0.0617, 0.1706], ["In", "1a", 0, 0, 0], ["In", "1h", 0.5, 0.5, 0.5], ["In", "2i", 0.1773, 0.8406, 0.5278], ["In", "2i", 0.327, 0.6647, 0]], "relaxed_in": "r²SCAN", "starting_structure": "a guess, made by putting other elements into another crystal's structure, and relaxing or resizing it with learned potentials"}, "ground_state": {"method": "r²SCAN", "program": "our DFT code", "energy_above_hull_meV_per_atom": 2, "magnetic_order": "antiferromagnetic"}, "notes_on_the_results": {"notes": ["Within 1.5 eV of the Fermi level the density of states, per eV and atom and averaged over about 0.1 eV, is highest (1.62) at −0.55 eV. It stays above half of that from −0.88 to −0.33 eV. Within 1.5 eV of the Fermi level it is lowest (0.21) at +0.05 eV.", "The remaining notes are on the crystal's structure and ground state.", "DFT often gives a metal weak moments that the real one lacks, so this one's may not be real."]}, "run_times": {"this_property": ["Our DFT code, r²SCAN single point with density of states, 2 runs (44 atoms, 48 k-points, 256-point k-mesh for the density of states, spin-polarised): 70 to 82 min each on 16 vCPUs (AMD EPYC).", "Of these, the runs added for the analysis of the shells (methods run: r²SCAN) used 19 vCPU-hours.", "Of these, the runs added for the analysis of the Fermi level (methods run: r²SCAN) used 22 vCPU-hours.", "A calculation may also rest on runs that weren't added for it."]}}